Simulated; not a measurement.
{"property": "segregation of a dopant, solute or vacancy to a planar fault", "host": "Mo", "host_structure": "bcc", "fault": "coherent twin boundary on (1 1 2)", "guest": "interstitial C", "series": ["Interstitials at the coherent twin boundary on (1 1 2) in bcc Mo"], "definition": "A segregation energy is that of the cell with the guest at a site, less that with it at the reference, 9.0 Å from the fault's middle. A negative one means that the fault binds the guest. The crystal is mirrored across the boundary.", "method": "r²SCAN, with plane waves and PAW, in a fixed periodic cell of 168 sites, in which the faults lie 18 Å apart and the guest 8.9 Å from its images. The learned potential PET-MAD, which knows no charge, relaxed 20 starts, in the empty spheres near the fault and far from it. r²SCAN relaxed every atom from 5 starts, among them the potential's lowest forms, keeping each start's symmetry, with each grain's centre held sideways. The plane waves faded out smoothly about a cutoff of 450 eV, with Gaussian smearing of 0.2 eV, and energies are taken to zero width. It was relaxed on 4×4×1 k-points, and its energy is on 7×7×2. The DFT code's search for lower electronic states ran on each final structure, on the coarser mesh, and included magnetic ones. PBEsol and RPBE repeated the main sites as single points on r²SCAN's structures, at 390 and 390 eV. The structures were scaled by 0.993 for PBEsol and 1.008 for RPBE, which brings the pure host to that functional's own volume. There is no spin–orbit coupling, and no vibration or temperature. Neighbours are listed out to 3.33 Å, or to 1.22 times the nearest one's distance if that is more.", "known_errors": "These segregation energies haven't been checked against measurements. Wider or longer cells, or denser k-meshes, moved the energies of ten substitutional solutes in nonmagnetic elemental metals by 0.005 eV (5%) on average, and at most by 0.02. Larger cells weren't tried in compounds. A search with three times the starts and no symmetry changed one of 13 cases drawn at random, none of them an interstitial, by over 0.01 eV. That was Ni in TiN, by 0.06, which can leave its site in several directions. A metal's expansion is an estimate, corrected by the finer mesh's stress and a guessed stiffness, and can differ by 0.05 Å from its relaxed structure's.", "doubts": ["This cell is narrow for an interstitial's strain in a bcc metal, and no wider one was tried.", "Some of these results are doubtful; see the notes after them."], "segregation_energy_on_the_lowest_site_found_in_the_fault's_own_layers_eV": {"r2SCAN": -1.291, "PBEsol": -1.286, "RPBE": -1.189}, "agreement": "The methods agree on the sign. They span 0.102, or 8% of their mean size.", "sites": [{"height_ang": 0.0, "segregation_energy_eV": {"r2SCAN": -1.291, "PBEsol": -1.286, "RPBE": -1.189}, "r2SCAN": {"neighbours_ang": "2 Mo at 2.044, 2 Mo at 2.065, 2 Mo at 2.190, 2 Mo at 3.321", "bader_charge_e": -1.56, "segregation_on_the_coarser_mesh_eV": -1.25}}, {"height_ang": -1.29, "segregation_energy_eV": {"r2SCAN": -0.69}, "r2SCAN": {"neighbours_ang": "1 Mo at 1.960, 1 Mo at 1.969, 3 Mo at 2.174, 1 Mo at 2.184", "bader_charge_e": -1.56, "segregation_on_the_coarser_mesh_eV": -0.669}}, {"height_ang": -1.9, "segregation_energy_eV": {"r2SCAN": -0.523}, "r2SCAN": {"neighbours_ang": "1 Mo at 1.959, 1 Mo at 1.983, 1 Mo at 2.136, 1 Mo at 2.186, 1 Mo at 2.195, 1 Mo at 2.201", "bader_charge_e": -1.56, "segregation_on_the_coarser_mesh_eV": -0.488}}, {"height_ang": -3.87, "segregation_energy_eV": {"r2SCAN": -0.159}, "r2SCAN": {"neighbours_ang": "2 Mo at 1.958, 4 Mo at 2.175", "bader_charge_e": -1.56, "segregation_on_the_coarser_mesh_eV": -0.145}}, {"height_ang": 9.04, "role": "the reference", "stands_at_eV": 0.0, "r2SCAN": {"neighbours_ang": "2 Mo at 1.955, 4 Mo at 2.175", "bader_charge_e": -1.56}}], "relaxation_volume_at_the_reference_from_the_cell's_pressure_r2SCAN_ang3": 8.4, "clean_fault_r2SCAN": {"energy_mJ_per_m2": 637, "expansion_along_the_normal_ang": 0.07, "volume_for_each_site_ang3": 15.7}, "perfect_crystal_r2SCAN": {"space_group": "Im-3m (229)", "unstrained_cell_to_which_the_indices_refer": {"a_ang": 3.151, "b_ang": 3.151, "c_ang": 3.151, "alpha": 90.0, "beta": 90.0, "gamma": 90.0}, "bulk_modulus_at_fixed_shape_and_sites_GPa": 272}, "structures_r2SCAN": {"about": "The atoms are those nearest the guest, in Å from it, with z along the fault's normal.", "cell_ang": [[0.0, -8.912, 0.0], [8.186, 4.456, 0.0], [0.0, 0.0, 36.151]], "at_a_height_of_0.0_ang": ["C 0.000 0.000 0.000", "Mo -1.407 0.000 -1.483", "Mo -1.407 0.000 1.483", "Mo 1.500 0.000 -1.420", "Mo 1.500 0.000 1.420", "Mo -0.268 -2.174 0.000", "Mo -0.268 2.174 0.000", "Mo 2.449 -2.244 0.000", "Mo 2.449 2.244 0.000", "Mo 0.561 -2.232 -2.639", "Mo 0.561 -2.232 2.639", "Mo 0.561 2.232 -2.639", "Mo 0.561 2.232 2.639", "Mo -3.059 2.220 0.000", "Mo -3.059 -2.220 0.000", "Mo -0.351 0.000 -3.924", "Mo -0.351 0.000 3.924", "Mo -2.174 2.240 -2.637", "Mo -2.174 2.240 2.637", "Mo -2.174 -2.240 -2.637", "Mo -2.174 -2.240 2.637", "Mo -4.043 0.000 -1.377", "Mo -4.043 0.000 1.377", "Mo 2.385 0.000 -3.944", "Mo 2.385 0.000 3.944", "Mo 3.294 -2.226 -2.623", "Mo 3.294 -2.226 2.623", "Mo 3.294 2.226 -2.623", "Mo 3.294 2.226 2.623", "Mo -1.254 -4.456 -1.349"], "at_the_reference": ["C 0.000 0.000 0.000", "Mo -1.141 0.000 -1.587", "Mo 1.141 0.000 1.587", "Mo -1.769 0.000 1.263", "Mo 1.769 0.000 -1.263", "Mo 0.000 -2.175 0.000", "Mo 0.000 2.175 0.000", "Mo 2.737 -2.229 0.024", "Mo -2.737 2.229 -0.024", "Mo 2.737 2.229 0.024", "Mo -2.737 -2.229 -0.024", "Mo -0.859 -2.230 2.604", "Mo 0.859 -2.230 -2.604", "Mo -0.859 2.230 2.604", "Mo 0.859 2.230 -2.604", "Mo -0.031 0.000 -3.940", "Mo 0.031 0.000 3.940", "Mo -1.884 -2.265 -2.625", "Mo 1.884 -2.265 2.625", "Mo 3.725 0.000 1.302", "Mo -1.884 2.265 -2.625", "Mo 1.884 2.265 2.625", "Mo -3.725 0.000 -1.302", "Mo 2.688 0.000 -3.881", "Mo -2.688 0.000 3.881", "Mo -0.925 -4.456 -1.292", "Mo 0.925 4.456 1.292", "Mo 2.826 0.000 3.953", "Mo -2.826 0.000 -3.953", "Mo 3.576 -2.219 -2.584"]}, "notes_on_the_results": {"doubts": ["Octahedral voids that are alike in the perfect crystal probably differ in this cell by their direction. For N and O in Mo, two such voids far from the twin differ by 0.04 eV in r²SCAN, which is 3% of the main value but can exceed a lesser site's whole energy."]}, "run_times": ["r²SCAN relaxation of the perfect crystal, in the DFT code (1 atoms): 13 s on 8 vCPUs (AMD EPYC).", "a search of a boundary's structures on the learned potential PET-MAD (28 atoms): 36 s on 16 vCPUs (Intel Xeon).", "r²SCAN relaxation of a fault, with single points of it and of the perfect crystal, in the DFT code, in which at least one calculation stopped for want of memory (28 atoms): 1,728 s on 16 vCPUs (AMD EPYC).", "a search of a guest's sites and forms on the learned potential PET-MAD (168 atoms): 56 s on 16 vCPUs (Intel Xeon).", "r²SCAN runs of the wide cell without a guest, in the DFT code, 2 runs (168 atoms): 199 to 1,948 s each on 16 vCPUs (AMD EPYC).", "r²SCAN relaxation and single point of a guest at one site, in the DFT code, 5 runs (169 atoms): 86 to 113 s each on one H100.", "PBEsol search for the perfect crystal's volume, in the DFT code (1 atoms): 5 s on 8 vCPUs (AMD EPYC).", "PBEsol single points on r²SCAN's structures, in the DFT code, 2 runs (169 atoms): 45 to 50 s each on one H100.", "RPBE search for the perfect crystal's volume, in the DFT code (1 atoms): 6 s on 8 vCPUs (AMD EPYC).", "RPBE single points on r²SCAN's structures, in the DFT code, 2 runs (169 atoms): 44 to 50 s each on one H100."]}